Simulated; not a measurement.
{"series": "Adsorption of the chlorosilanes on fluorinated monoclinic HfO₂(-111), with 18.3 F per nm², beyond DFT", "what_changes": "the number of Cl", "about": "These values are gathered from the members' own records, and the series may have further members that aren't given here. A pair of members is compared in the methods that have both. The methods disagree on it if two put it in opposite orders, each by more than any stated margin, and it's otherwise too close to tell if one is within that margin. Signs are counted likewise. A percentage is null where the mean size is within the margin. Agreement between methods doesn't show that they're right.", "quantities": [{"quantity": "adsorption energy, in eV", "methods_and_checks": ["Plane-wave PAW DFT, with one adsorbate in a periodic slab's cell. A learned potential proposed the poses, r²SCAN+rVV10 relaxed the best, and the other functionals took its lowest structure, which they relaxed again on metals and left as it was elsewhere, so another form may be lower in them. Each value is for the lowest structure found in which the adsorbate stays whole, counted from the clean slab and the free adsorbate, and is negative for binding. A member that reacted in every start, or in effect in its lowest structure, is missing. Reactions weren't searched for and no barrier was calculated, so a member with no remark on a lower product may be only metastable too. Members can also differ in their cell, as each one's coverage shows, and unlike surfaces in their slab's thickness and in how fully they're ended. The methods beyond DFT are single points on r²SCAN+rVV10's structures. The RPA takes the whole slab and PBEsol's orbitals, and rSE adds renormalised single excitations. A CCSD(T)-corrected value is RPA+rSE's on the slab, or failing that r²SCAN+rVV10's, plus CCSD(T)'s difference from it on a capped cluster."], "members": [{"member": "SiH4", "note": "0.8 per nm²; H partly bonded to the surface's Hf at 2.41 Å; counted from a metastable form of the clean slab; in r²SCAN+rVV10 its class is unchecked against measurements; in RPA+rSE its class is unchecked against measurements", "RPA+rSE": -0.32, "RPA": -0.22, "r²SCAN+rVV10": -0.31, "rev-vdW-DF2": -0.22, "RPBE-D3": -0.15, "HSE06-D3": -0.37, "ωB97M-V": -0.34}, {"member": "SiCl4", "note": "0.8 per nm²; no bond to the surface; counted from a metastable form of the clean slab; in r²SCAN+rVV10 its class is unchecked against measurements; in RPA+rSE its class is unchecked against measurements", "RPA+rSE": -0.42, "RPA": -0.34, "r²SCAN+rVV10": -0.46, "rev-vdW-DF2": -0.35, "RPBE-D3": -0.37, "HSE06-D3": -0.58, "ωB97M-V": -0.5}], "agreement": {"margin": 0.05, "all methods": {"on_each_member's_sign": {"agree": 2, "disagree": 0}, "on_each_pair's_order": {"agree": 1, "disagree": 0}}, "RPA against RPA+rSE": {"on_each_member's_sign": {"agree": 2, "disagree": 0}, "on_each_pair's_order": {"agree": 1, "disagree": 0}, "mean_difference": 0.09, "mean_absolute_difference_as_percent_of_the_mean_size": 24.3, "mean_absolute_difference_in_changes_between_members_as_percent_of_their_mean_size": 20.0}, "r²SCAN+rVV10 against RPA+rSE": {"on_each_member's_sign": {"agree": 2, "disagree": 0}, "on_each_pair's_order": {"agree": 1, "disagree": 0}, "mean_difference": -0.015, "mean_absolute_difference_as_percent_of_the_mean_size": 6.8, "mean_absolute_difference_in_changes_between_members_as_percent_of_their_mean_size": 50.0}, "rev-vdW-DF2 against RPA+rSE": {"on_each_member's_sign": {"agree": 2, "disagree": 0}, "on_each_pair's_order": {"agree": 1, "disagree": 0}, "mean_difference": 0.085, "mean_absolute_difference_as_percent_of_the_mean_size": 23.0, "mean_absolute_difference_in_changes_between_members_as_percent_of_their_mean_size": 30.0}, "RPBE-D3 against RPA+rSE": {"on_each_member's_sign": {"agree": 2, "disagree": 0}, "on_each_pair's_order": {"agree": 1, "disagree": 0}, "mean_difference": 0.11, "mean_absolute_difference_as_percent_of_the_mean_size": 29.7, "mean_absolute_difference_in_changes_between_members_as_percent_of_their_mean_size": 120.0}, "HSE06-D3 against RPA+rSE": {"on_each_member's_sign": {"agree": 2, "disagree": 0}, "on_each_pair's_order": {"agree": 1, "disagree": 0}, "mean_difference": -0.105, "mean_absolute_difference_as_percent_of_the_mean_size": 28.4, "mean_absolute_difference_in_changes_between_members_as_percent_of_their_mean_size": 110.0}, "ωB97M-V against RPA+rSE": {"on_each_member's_sign": {"agree": 2, "disagree": 0}, "on_each_pair's_order": {"agree": 1, "disagree": 0}, "mean_difference": -0.05, "mean_absolute_difference_as_percent_of_the_mean_size": 13.5, "mean_absolute_difference_in_changes_between_members_as_percent_of_their_mean_size": 60.0}}}]}